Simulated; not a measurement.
{"material": "P6₃/mmc Ru(0001) on P2₁3 OsSi(110)", "family": "metals on semiconductors and insulators", "design": {"substrate": "OsSi", "film": "Ru", "fit": 1}, "method": "One abrupt interface between two stoichiometric slabs in vacuum, at 0 K, with the film strained to the substrate. Indices are on the axes of each space group's standard setting. Each crystal was relaxed beforehand in r²SCAN+rVV10 in VASP. The learned potential PET-MAD ranked its faces and endings, and with D3 chose the arrangement, and but for magnetic metals and some other magnets set the film's thinning and inner displacements and each slab's far face, which DFT holds as they are. r²SCAN+rVV10 in our DFT code (PAW, 480 eV, dipole correction) relaxed up to 6 Å on each side of the interface, and the same atoms of each slab alone, for up to three pairs of endings. The values are those of the pair with the highest work of separation less the cost of its two cuts, which is the potential's less what the bare slabs gain in DFT. Band edges are those of the unstrained bulk crystals in HSE06, plus any spin–orbit shift from r²SCAN in VASP, lined up by the atoms' potentials in each slab's middle, and followed to the interface along any field there.", "check_against_measurements": {"summary": "The barriers were compared with published measurements on 249 pairs, whatever face was measured and with a pair's two barriers related by its measured gap, and were 0.45 eV off for electrons and 0.53 for holes (root mean square), with the largest misses on wide gaps. Their differences between two substrates under one metal beat predicting none, though for electrons only narrowly without the gaps of over 5 eV, but those between two metals on one substrate didn't: they were 0.44 eV off against 0.38, though 70% of those measured at 0.2 eV or more had the right sign. The works were compared with those of 62 pairs, mostly from liquid drops on ceramics or glass and then raised by 28% (the median by which the solid metals' calculated surface energies exceed their liquids' measured surface tensions), and were 0.76 J/m² too high on average, most of all on nitrides, SiC and diamond, and their differences were worse than predicting none (1.04 against 0.54 J/m²). The dipole is unchecked. Where two metals' barriers were calculated to differ by 0.65 eV or more, the measured difference was typically a third of that, so a ranking of metals is the calculation's, and may not hold in real contacts. The 25 electron barriers that were calculated at 0.6 eV or less, with 1.5 eV or more for holes, were 0.5 eV too low on average. About a fifth of the library was added after this comparison: most of its magnets, ordered alloys and semimetals, every crystal of over 24 atoms, and those with Pr, Nd or a noble gas. Eleven electron barriers with those metals, seven of them Cr's, were then 0.77 eV off, or 0.43 without Cr on BN, which was 2.2 eV too low. Three more were stopped unfinished.", "properties": {"electron barrier": {"bar": "missed, with an error in a change of substrate of 0.63 eV, against a bar of 0.40 and 1.31 for predicting no change", "least_change_taken_as_resolved": "0.65 eV"}, "hole barrier": {"bar": "missed, with an error in a change of substrate of 0.80 eV, against a bar of 0.40 and 1.71 for predicting no change", "least_change_taken_as_resolved": "0.8 eV"}}, "failed": {"a barrier's change between two metals on one substrate": "an error of 0.44 eV, against a bar of 0.40 and 0.38 for predicting no change", "work of separation": "an error in a change of 1.04 J/m², against a bar of 0.45 and 0.54 for predicting no change"}}, "known_limit": "Against measurements of liquid metals on crystals with a gap, this method's works of separation did worse than predicting no change. They are those of ideal, clean faces, and can be many times the measured ones, above all on diamond, SiC and nitrides.", "warnings": ["Nothing tests how far the two crystals would react in time, or whether this interface could be grown. Other faces, endings or oxygen contents can give very different values."], "caution": "Some of these results are doubtful; see the notes after them.", "substrate": {"formula": "OsSi", "space_group": "P2_13", "lattice_lengths_A": [4.744, 4.744, 4.744], "face": "(110)", "cells_in_the_ending": 1, "outer_planes_before_relaxing": "Si, OsSi at 0.6 Å, Os₂ at 1.4 Å, OsSi at 2.3 Å", "on_the_relaxed_bare_face": "each element's outermost atom lies at a depth of 0.0 Å for Si and 0.6 Å for Os", "hse06_gap_eV": 0.79, "r2scan_rvv10_gap_without_spin_orbit_coupling_eV": 0.62, "spin_orbit_coupling_included": true, "bare_ionisation_energy_eV": 5.46, "bare_electron_affinity_eV": 4.67}, "film": {"formula": "Ru", "space_group": "P6_3/mmc", "lattice_lengths_A": [2.699, 2.699, 4.267], "face": "(0001)", "cells_in_the_ending": 1, "outer_planes_before_relaxing": "Ru, Ru at 2.1 Å", "note": "The lattice lengths are the unstrained crystal's, and the bare levels the strained film's.", "bare_work_function_eV": 5.13}, "fit": "10 cells of Ru(0001) on 2 of OsSi(110), with [1-100] along [001], in 63.7 Å² and 172 atoms; the film is strained by +1.5% and −0.6% in the plane and +0.0% along its normal", "values": {"electron_barrier_eV": 0.73, "hole_barrier_eV": 0.06, "work_of_separation_J_per_m2": 4.56, "shortest_distance_across_A": 2.29, "interface_dipole_eV": -0.27}, "standard_errors": {"electron_barrier_eV": 0.2, "hole_barrier_eV": 0.2, "interface_dipole_eV": 0.2}, "definitions": {"electron_barrier_eV": "The substrate's conduction edge less the Fermi level.", "hole_barrier_eV": "The Fermi level less the substrate's valence edge.", "work_of_separation_J_per_m2": "The energy to part the interface into two relaxed slabs, with the film still strained.", "shortest_distance_across_A": "The shortest distance between an atom of the substrate and one of the film.", "interface_dipole_eV": "How far joining raises the film's levels against the substrate's, from where a common vacuum level puts them.", "standard_errors": "Rough allowances for tied endings, a field in a slab, charge in r²SCAN's bands or a semimetal's gap on the k-mesh. They aren't statistical, and leave out the method's own error."}, "search": ["the learned potential PET-MAD, with D3's dispersion, relaxed 32 placings, and has a work of separation of 4.71 J/m² for this one", "OsSi ends, before relaxing and in one cell of its face, in Si, OsSi at 0.6 Å, Os₂ at 1.4 Å, OsSi at 2.3 Å", "Ru ends, before relaxing and in one cell of its face, in Ru, Ru at 2.1 Å"], "other_endings": [], "bonding": "shortest distance across 2.29 Å (Ru–Si, the film's atom first); contacts within 1.17 times their covalent radii and 0.7 Å of both atoms' shortest: Ru–Si 20.4 per nm² at 2.29–2.93 Å, Ru–Os 18.9 per nm² at 2.60–3.38 Å", "structure": {"cell_A": [[4.744, 0.0, 0.0], [0.0, 13.419, 0.0], [0.0, 0.0, 48.0]], "symbols": "Si Os Si Os Os Os Si Si Si Os Si Os Os Os Si Si Si Os Si Os Os Os Si Si Si Os Si Os Os Os Si Si Si Os Si Os Os Os Si Si Si Os Si Os Os Os Si Si Si Os Si Os Os Os Si Si Si Os Si Os Os Os Si Si Si Os Si Os Os Os Si Si Si Os Si Os Os Os Si Si Si Os Si Os Os Os Si Si Si Os Si Os Os Os Si Si Si Os Si Os Os Os Si Si Si Os Si Os Os Os Si Si Ru Ru Ru Ru Ru Ru Ru Ru Ru Ru Ru Ru Ru Ru Ru Ru Ru Ru Ru Ru Ru Ru Ru Ru Ru Ru Ru Ru Ru Ru Ru Ru Ru Ru Ru Ru Ru Ru Ru Ru Ru Ru Ru Ru Ru Ru Ru Ru Ru Ru Ru Ru Ru Ru Ru Ru Ru Ru Ru Ru", "substrate_atoms": 112, "positions_from_the_learned_potential_A": [[2.86, 3.38, 6.56], [0.56, 2.67, 7.13], [1.91, 0.67, 7.19], [1.9, 5.12, 7.94], [4.23, 0.17, 7.9], [2.95, 2.53, 8.8], [4.35, 4.56, 8.52], [0.43, 1.8, 9.34], [2.81, 13.4, 9.81], [0.57, 5.88, 10.4], [1.98, 3.99, 10.42], [1.8, 1.68, 11.26], [4.17, 3.37, 11.25], [2.97, 5.87, 12.07], [4.34, 1.1, 12.07], [0.41, 5.03, 12.65], [2.78, 3.35, 13.17], [0.59, 2.51, 13.75], [1.96, 0.58, 13.75], [1.78, 5.03, 14.59], [4.15, 0.0, 14.59], [2.97, 2.52, 15.43], [4.34, 4.45, 15.43], [0.41, 1.68, 16.0], [2.78, 0.0, 16.53], [0.59, 5.87, 17.1], [1.96, 3.93, 17.1], [1.78, 1.68, 17.94], [4.15, 3.35, 17.94], [2.97, 5.87, 18.78], [4.34, 1.1, 18.78], [0.41, 5.03, 19.36], [2.78, 3.35, 19.88], [0.59, 2.51, 20.46], [1.96, 0.58, 20.46], [1.78, 5.03, 21.3], [4.15, 0.0, 21.3], [2.97, 2.52, 22.14], [4.34, 4.45, 22.14], [0.41, 1.68, 22.71], [2.78, 0.0, 23.24], [0.59, 5.87, 23.81], [1.96, 3.93, 23.81], [1.82, 1.66, 24.62], [4.19, 3.35, 24.59], [2.92, 5.82, 25.44], [4.35, 1.07, 25.42], [0.42, 5.03, 26.07], [2.82, 3.34, 26.51], [0.64, 2.48, 27.03], [2.03, 0.48, 27.38], [1.82, 4.94, 28.02], [4.29, 13.31, 28.21], [2.98, 2.47, 28.74], [4.33, 4.58, 28.86], [0.58, 1.8, 29.22], [2.86, 10.09, 6.56], [0.56, 9.38, 7.13], [1.91, 7.38, 7.19], [1.9, 11.83, 7.94], [4.23, 6.88, 7.9], [2.95, 9.24, 8.8], [4.35, 11.27, 8.52], [0.43, 8.51, 9.34], [2.81, 6.69, 9.81], [0.57, 12.59, 10.4], [1.98, 10.7, 10.42], [1.8, 8.39, 11.26], [4.17, 10.08, 11.25], [2.97, 12.58, 12.07], [4.34, 7.81, 12.07], [0.41, 11.74, 12.65], [2.78, 10.06, 13.17], [0.59, 9.22, 13.75], [1.96, 7.29, 13.75], [1.78, 11.74, 14.59], [4.15, 6.71, 14.59], [2.97, 9.23, 15.43], [4.34, 11.16, 15.43], [0.41, 8.39, 16.0], [2.78, 6.71, 16.53], [0.59, 12.58, 17.1], [1.96, 10.64, 17.1], [1.78, 8.39, 17.94], [4.15, 10.06, 17.94], [2.97, 12.58, 18.78], [4.34, 7.81, 18.78], [0.41, 11.74, 19.36], [2.78, 10.06, 19.88], [0.59, 9.22, 20.46], [1.96, 7.29, 20.46], [1.78, 11.74, 21.3], [4.15, 6.71, 21.3], [2.97, 9.23, 22.14], [4.34, 11.16, 22.14], [0.41, 8.39, 22.71], [2.78, 6.71, 23.24], [0.59, 12.58, 23.81], [1.96, 10.64, 23.81], [1.78, 8.38, 24.64], [4.15, 10.09, 24.62], [2.97, 12.58, 25.58], [4.3, 7.78, 25.42], [0.46, 11.78, 26.17], [2.75, 10.07, 26.52], [0.52, 9.29, 27.07], [1.86, 7.22, 27.17], [1.91, 11.6, 28.19], [4.15, 6.66, 27.82], [2.79, 9.01, 28.72], [4.42, 10.89, 28.84], [0.39, 8.24, 29.19], [0.05, 13.21, 41.44], [3.99, 1.14, 39.39], [0.04, 13.21, 37.24], [3.98, 1.11, 35.13], [0.06, 13.2, 32.96], [3.86, 1.1, 30.93], [0.05, 2.48, 41.44], [3.99, 3.82, 39.39], [0.04, 2.48, 37.24], [3.99, 3.84, 35.13], [0.02, 2.45, 33.05], [3.94, 3.74, 30.99], [2.42, 1.14, 41.44], [1.61, 2.48, 39.39], [2.41, 1.14, 37.24], [1.61, 2.47, 35.14], [2.38, 1.08, 33.03], [1.68, 2.51, 31.09], [0.05, 5.16, 41.44], [3.99, 6.5, 39.39], [0.04, 5.16, 37.24], [3.99, 6.5, 35.12], [0.06, 5.19, 32.94], [4.0, 6.5, 30.77], [2.42, 3.82, 41.44], [1.61, 5.16, 39.39], [2.41, 3.82, 37.24], [1.6, 5.18, 35.14], [2.41, 3.88, 33.06], [1.66, 5.14, 30.82], [0.05, 7.85, 41.44], [3.99, 9.19, 39.39], [0.04, 7.84, 37.24], [3.99, 9.19, 35.11], [0.05, 7.82, 32.98], [3.97, 9.24, 31.01], [2.42, 6.5, 41.44], [1.61, 7.85, 39.39], [2.41, 6.5, 37.24], [1.61, 7.84, 35.12], [2.44, 6.46, 32.98], [1.75, 7.85, 30.99], [0.05, 10.53, 41.44], [3.99, 11.87, 39.39], [0.04, 10.53, 37.24], [3.96, 11.87, 35.11], [0.06, 10.58, 32.98], [3.88, 11.96, 30.86], [2.42, 9.19, 41.44], [1.61, 10.53, 39.39], [2.41, 9.19, 37.24], [1.6, 10.54, 35.13], [2.38, 9.21, 33.04], [1.62, 10.52, 30.73], [2.42, 11.87, 41.44], [1.61, 13.21, 39.39], [2.41, 11.87, 37.24], [1.6, 13.19, 35.13], [2.36, 11.86, 32.92], [1.55, 13.21, 30.74]], "relaxed_positions_A": [[2.86, 3.38, 6.56], [0.56, 2.67, 7.13], [1.91, 0.67, 7.19], [1.9, 5.12, 7.94], [4.23, 0.17, 7.9], [2.95, 2.53, 8.8], [4.35, 4.56, 8.52], [0.43, 1.8, 9.34], [2.81, 13.4, 9.81], [0.57, 5.88, 10.4], [1.98, 3.99, 10.42], [1.8, 1.68, 11.26], [4.17, 3.37, 11.25], [2.97, 5.87, 12.07], [4.34, 1.1, 12.07], [0.41, 5.03, 12.65], [2.78, 3.35, 13.17], [0.59, 2.51, 13.75], [1.96, 0.58, 13.75], [1.78, 5.03, 14.59], [4.15, 0.0, 14.59], [2.97, 2.52, 15.43], [4.34, 4.45, 15.43], [0.41, 1.68, 16.0], [2.78, 0.0, 16.53], [0.59, 5.87, 17.1], [1.96, 3.93, 17.1], [1.78, 1.68, 17.94], [4.15, 3.35, 17.94], [2.97, 5.87, 18.78], [4.34, 1.1, 18.78], [0.41, 5.03, 19.36], [2.78, 3.35, 19.88], [0.59, 2.51, 20.46], [1.96, 0.58, 20.46], [1.78, 5.03, 21.3], [4.15, 0.0, 21.3], [2.97, 2.52, 22.14], [4.34, 4.45, 22.14], [0.41, 1.68, 22.71], [2.78, 0.0, 23.24], [0.59, 5.87, 23.81], [1.96, 3.93, 23.81], [1.81, 1.66, 24.62], [4.19, 3.35, 24.61], [2.92, 5.83, 25.44], [4.35, 1.06, 25.44], [0.41, 5.04, 26.09], [2.81, 3.32, 26.54], [0.64, 2.44, 27.06], [2.01, 0.46, 27.44], [1.81, 4.94, 28.0], [4.25, 13.33, 28.23], [2.99, 2.5, 28.79], [4.35, 4.59, 28.92], [0.56, 1.83, 29.27], [2.86, 10.09, 6.56], [0.56, 9.38, 7.13], [1.91, 7.38, 7.19], [1.9, 11.83, 7.94], [4.23, 6.88, 7.9], [2.95, 9.24, 8.8], [4.35, 11.27, 8.52], [0.43, 8.51, 9.34], [2.81, 6.69, 9.81], [0.57, 12.59, 10.4], [1.98, 10.7, 10.42], [1.8, 8.39, 11.26], [4.17, 10.08, 11.25], [2.97, 12.58, 12.07], [4.34, 7.81, 12.07], [0.41, 11.74, 12.65], [2.78, 10.06, 13.17], [0.59, 9.22, 13.75], [1.96, 7.29, 13.75], [1.78, 11.74, 14.59], [4.15, 6.71, 14.59], [2.97, 9.23, 15.43], [4.34, 11.16, 15.43], [0.41, 8.39, 16.0], [2.78, 6.71, 16.53], [0.59, 12.58, 17.1], [1.96, 10.64, 17.1], [1.78, 8.39, 17.94], [4.15, 10.06, 17.94], [2.97, 12.58, 18.78], [4.34, 7.81, 18.78], [0.41, 11.74, 19.36], [2.78, 10.06, 19.88], [0.59, 9.22, 20.46], [1.96, 7.29, 20.46], [1.78, 11.74, 21.3], [4.15, 6.71, 21.3], [2.97, 9.23, 22.14], [4.34, 11.16, 22.14], [0.41, 8.39, 22.71], [2.78, 6.71, 23.24], [0.59, 12.58, 23.81], [1.96, 10.64, 23.81], [1.78, 8.38, 24.64], [4.15, 10.09, 24.63], [2.96, 12.58, 25.59], [4.31, 7.77, 25.44], [0.43, 11.77, 26.17], [2.76, 10.05, 26.54], [0.53, 9.23, 27.08], [1.87, 7.21, 27.2], [1.84, 11.58, 28.15], [4.13, 6.66, 27.85], [2.82, 9.04, 28.74], [4.38, 10.92, 28.9], [0.4, 8.23, 29.23], [0.09, 13.19, 41.51], [4.03, 1.12, 39.46], [0.08, 13.19, 37.31], [4.02, 1.1, 35.17], [0.09, 13.19, 33.06], [3.9, 1.08, 30.99], [0.09, 2.46, 41.51], [4.03, 3.8, 39.46], [0.08, 2.46, 37.31], [4.04, 3.82, 35.16], [0.05, 2.44, 33.11], [3.97, 3.72, 31.06], [2.46, 1.12, 41.51], [1.66, 2.46, 39.46], [2.45, 1.11, 37.31], [1.66, 2.46, 35.18], [2.42, 1.07, 33.09], [1.71, 2.48, 31.13], [0.09, 5.14, 41.51], [4.03, 6.48, 39.46], [0.08, 5.14, 37.31], [4.03, 6.48, 35.16], [0.12, 5.17, 33.0], [4.03, 6.48, 30.84], [2.46, 3.8, 41.51], [1.66, 5.14, 39.46], [2.45, 3.8, 37.31], [1.65, 5.16, 35.18], [2.44, 3.85, 33.1], [1.69, 5.13, 30.86], [0.09, 7.82, 41.51], [4.03, 9.17, 39.46], [0.08, 7.82, 37.31], [4.03, 9.17, 35.16], [0.09, 7.81, 33.03], [3.98, 9.23, 31.06], [2.46, 6.48, 41.51], [1.66, 7.82, 39.46], [2.45, 6.48, 37.31], [1.66, 7.81, 35.15], [2.49, 6.46, 33.02], [1.77, 7.85, 31.03], [0.09, 10.51, 41.51], [4.03, 11.85, 39.46], [0.08, 10.51, 37.31], [4.01, 11.85, 35.16], [0.09, 10.55, 33.04], [3.94, 11.96, 30.96], [2.46, 9.17, 41.51], [1.66, 10.51, 39.46], [2.45, 9.17, 37.31], [1.65, 10.51, 35.17], [2.43, 9.19, 33.09], [1.64, 10.54, 30.77], [2.46, 11.85, 41.51], [1.66, 13.19, 39.46], [2.45, 11.85, 37.31], [1.65, 13.17, 35.19], [2.41, 11.84, 33.0], [1.59, 13.16, 30.9]], "largest_force_eV_per_A": 0.043}, "notes_on_the_results": {"warnings": ["Alone, the slab of OsSi has states deep in its gap, as a face that isn't fully reconstructed does. Its bare levels, the dipole and the work may therefore be far from a real surface's, and so may the line-up where the crystals hardly bond.", "The Fermi level has reached r²SCAN's own valence band, whose carriers hold it back, so the barriers are less sure. The edges are read just behind the relaxed atoms."]}, "run_times": ["structure search with the learned potential PET-MAD and D3 (172 atoms): 344 s on 16 vCPUs (AMD EPYC).", "r²SCAN+rVV10 potentials and edges of a bulk crystal in our DFT code (8 atoms): 5 s on 16 vCPUs (AMD EPYC).", "HSE06 band edges of a bulk crystal in our DFT code (8 atoms): 7 s on 16 vCPUs (AMD EPYC).", "r²SCAN+rVV10 relaxation of a slab in our DFT code, 3 runs (60 to 172 atoms): 42 to 583 s each on 16 vCPUs (AMD EPYC, Intel Xeon).", "r²SCAN+rVV10 single point of a slab in our DFT code (172 atoms): 605 s on 60 vCPUs (Intel Xeon).", "r²SCAN+rVV10 single point of a slab in our DFT code, 2 runs (60 to 112 atoms): 28 to 254 s each on 16 vCPUs (AMD EPYC)."]}